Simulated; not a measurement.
{"series": "Ge at the Σ5 (001) twist boundary of fcc metals", "what_changes": "the host", "about": "These values are gathered from the members' own records, and the series may have further members that aren't given here. A pair of members is compared in the methods that have both. The methods disagree on it if two put it in opposite orders, each by more than any stated margin, and it's otherwise too close to tell if one is within that margin. Signs are counted likewise. A percentage is null where the mean size is within the margin. Agreement between methods doesn't show that they're right.", "quantities": [{"quantity": "segregation energy, in eV: the guest's lowest form at the boundary less its lowest in the bulk, so negative where it's bound", "methods_and_checks": ["r²SCAN relaxations, from a learned potential's search, with the other methods as single points on those structures, scaled to their own lattices. They're at 0 K, with one guest in a small periodic cell. In our tests on 14 cases in metals, twice the area moved the lowest segregation energy by 0.04 eV on average (6% of the mean size, and at most 0.20 eV), and the change in the work of separation by 0.05 eV on average (5% of the mean size, and at most 0.39 eV). Harder searches on other potentials found a form over 0.05 eV lower, in the bulk or at the boundary, in none of 40 random cases, and on the faces in 1 of 40. This sort missed its lab check, of segregation energies in metals. Differences between guests' enthalpies in one metal were off by 0.43 eV, or 139% of their measured size. The median of three of our higher-energy boundaries stood for a polycrystal. Ours is the lowest site's energy at 0 K, while a measurement is made hot, and averages over many sites."], "members": [{"member": "Cu", "r²SCAN": -0.25, "PBEsol": -0.25, "RPBE": -0.21}, {"member": "Rh", "r²SCAN": -0.56, "PBEsol": -0.58, "RPBE": -0.52}, {"member": "Ir", "r²SCAN": -0.84, "PBEsol": -0.86, "RPBE": -0.79}], "agreement": {"margin": 0.05, "all methods": {"on_each_member's_sign": {"agree": 3, "disagree": 0}, "on_each_pair's_order": {"agree": 3, "disagree": 0}}, "PBEsol against r²SCAN": {"on_each_member's_sign": {"agree": 3, "disagree": 0}, "on_each_pair's_order": {"agree": 3, "disagree": 0}, "mean_difference": -0.0133, "mean_absolute_difference_as_percent_of_the_mean_size": 2.4, "mean_absolute_difference_in_changes_between_members_as_percent_of_their_mean_size": 3.4}, "RPBE against r²SCAN": {"on_each_member's_sign": {"agree": 3, "disagree": 0}, "on_each_pair's_order": {"agree": 3, "disagree": 0}, "mean_difference": 0.0433, "mean_absolute_difference_as_percent_of_the_mean_size": 7.9, "mean_absolute_difference_in_changes_between_members_as_percent_of_their_mean_size": 1.7}}}, {"quantity": "change in the ideal work of separation, in eV for each guest, when the boundary is parted into two free faces, with the guest in its lowest form on or just under either face", "methods_and_checks": ["r²SCAN relaxations, from a learned potential's search, with the other methods as single points on those structures, scaled to their own lattices. They're at 0 K, with one guest in a small periodic cell. In our tests on 14 cases in metals, twice the area moved the lowest segregation energy by 0.04 eV on average (6% of the mean size, and at most 0.20 eV), and the change in the work of separation by 0.05 eV on average (5% of the mean size, and at most 0.39 eV). Harder searches on other potentials found a form over 0.05 eV lower, in the bulk or at the boundary, in none of 40 random cases, and on the faces in 1 of 40. This sort passed its lab check, of the sign of a guest's effect on cohesion in metals. Most of those measurements are loose, and the size of the change is unchecked."], "members": [{"member": "Cu", "r²SCAN": -0.47, "PBEsol": -0.41, "RPBE": -0.33}, {"member": "Rh", "r²SCAN": -0.66, "PBEsol": -0.61, "RPBE": -0.56}, {"member": "Ir", "r²SCAN": -1.9, "PBEsol": -1.81, "RPBE": -1.75}], "agreement": {"margin": 0.05, "all methods": {"on_each_member's_sign": {"agree": 3, "disagree": 0}, "on_each_pair's_order": {"agree": 3, "disagree": 0}}, "PBEsol against r²SCAN": {"on_each_member's_sign": {"agree": 3, "disagree": 0}, "on_each_pair's_order": {"agree": 3, "disagree": 0}, "mean_difference": 0.0667, "mean_absolute_difference_as_percent_of_the_mean_size": 6.6, "mean_absolute_difference_in_changes_between_members_as_percent_of_their_mean_size": 2.8}, "RPBE against r²SCAN": {"on_each_member's_sign": {"agree": 3, "disagree": 0}, "on_each_pair's_order": {"agree": 3, "disagree": 0}, "mean_difference": 0.13, "mean_absolute_difference_as_percent_of_the_mean_size": 12.9, "mean_absolute_difference_in_changes_between_members_as_percent_of_their_mean_size": 3.5}}}]}